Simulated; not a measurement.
{"formula": "KScNb6Cl18", "space_group": "R3", "property": "Bader charges", "method": {"name": "r²SCAN, with Bader's analysis of the density", "program": "our DFT code", "known_error": "In our tests on over 100 crystals, our DFT code's and VASP's mean charges of an element differed by 0.01 e in the median, and by about 0.3 e at most, in perchlorates, where our DFT code's match a calculation with all the electrons."}, "notes": ["Sites are numbered by element in the order of the structure's list, and are given only where an element's atoms differ by 0.05 e or more.", "A Bader charge is not an oxidation state: in a salt it's usually smaller, and in an alloy it also counts how the atoms share the space.", "Our own script averages the atoms' charges, and gives any maximum of the density on a bond between two like atoms of a non-metal or metalloid to those atoms.", "The remaining notes are on the crystal's structure and ground state.", "The gap of a halide in r²SCAN is typically 25 to 35% too narrow, by our tests."], "structure": {"cell": {"a": 9.293, "c": 25.204}, "sites": [["K", "3a", 0, 0, 0.0025], ["Sc", "3a", 0, 0, 0.2788], ["Nb", "9b", 0.0456, 0.1994, 0.8273], ["Nb", "9b", 0.1805, 0.7135, 0.3998], ["Cl", "9b", 0.0212, 0.2307, 0.223], ["Cl", "9b", 0.0482, 0.2498, 0.448], ["Cl", "9b", 0.0542, 0.2355, 0.669], ["Cl", "9b", 0.1246, 0.6918, 0.0044], ["Cl", "9b", 0.1319, 0.7139, 0.7791], ["Cl", "9b", 0.1518, 0.7203, 0.5582]], "relaxed_in": "r²SCAN", "starting_structure": "a guess, made by putting other elements into another crystal's structure, and relaxing or resizing it with learned potentials"}, "values": {"mean_charges_e": {"K": 0.9, "Sc": 2.03, "Nb": 1.39, "Cl": -0.63}, "charges_of_unlike_sites_e": {"Cl1": -0.68, "Cl2": -0.58, "Cl3": -0.6, "Cl4": -0.7, "Cl5": -0.61, "Cl6": -0.6}, "mean_basin_volumes_Å3": {"K": 22.9, "Sc": 9.9, "Nb": 13.8, "Cl": 27.4}}, "ground_state": {"method": "r²SCAN", "program": "our DFT code", "energy_above_hull_meV_per_atom": 0, "magnetic_order": "none"}, "notes_on_the_results": {"notes": ["The basins leave out 3% of the cell, where the density is under 0.001 electrons per bohr³."]}, "run_times": {"this_property": ["Our DFT code, r²SCAN single point with Bader charges (26 atoms, 4×4×4 k-mesh): 28 s on 16 vCPUs (Intel Xeon)."]}}